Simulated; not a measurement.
{"series": "Single impacts of Xe at 6.8 eV on bare Pt(111), aimed at point 2 of an evenly scattered sequence", "what_changes": "the angle from the normal", "about": "These values are gathered from the members' own records, and the series may have further members that aren't given here. A pair of members is compared in the methods that have both. The methods disagree on it if two put it in opposite orders, each by more than any stated margin, and it's otherwise too close to tell if one is within that margin. Signs are counted likewise. A percentage is null where the mean size is within the margin. Agreement between methods doesn't show that they're right.", "quantities": [{"quantity": "the share of its energy that the projectile takes away, in %", "methods_and_checks": ["Each value is from one trajectory of a neutral atom into a slab at rest, by Born–Oppenheimer dynamics in VASP in the functional that is named. In r²SCAN this method passed our check against measured scattering and trapping of noble gases on Pt and W, which doesn't test damage or sputtering. The periodic cells are small, which can change what leaves and the damage. Such cells were tested against much larger ones with Ar, on a learned potential. Where either cell lost an atom off its top, both lost as many in about 70%. The counts of broken bonds differed by 28% of their mean. Bonds are judged by distance."], "members": [{"member": "30°", "note": "In r²SCAN: The Xe is reflected, and keeps 2.08 eV (30.6% of its energy). Nothing else leaves within 370 fs. No bond is left broken or new.", "r²SCAN": 30.6}, {"member": "45°", "note": "In r²SCAN: The Xe is reflected, and keeps 3.28 eV (48.3% of its energy). Nothing else leaves within 378 fs. No bond is left broken or new.", "r²SCAN": 48.3}]}, {"quantity": "the projectile's greatest depth beneath the host's highest atom, in Å", "methods_and_checks": ["Each value is from one trajectory of a neutral atom into a slab at rest, by Born–Oppenheimer dynamics in VASP in the functional that is named. In r²SCAN this method passed our check against measured scattering and trapping of noble gases on Pt and W, which doesn't test damage or sputtering."], "members": [{"member": "30°", "r²SCAN": -1.6}, {"member": "45°", "r²SCAN": -1.77}]}, {"quantity": "the greatest kinetic energy of any of the slab's atoms, in eV", "methods_and_checks": ["Each value is from one trajectory of a neutral atom into a slab at rest, by Born–Oppenheimer dynamics in VASP in the functional that is named. In r²SCAN this method passed our check against measured scattering and trapping of noble gases on Pt and W, which doesn't test damage or sputtering."], "members": [{"member": "30°", "r²SCAN": 2.31}, {"member": "45°", "r²SCAN": 1.78}]}, {"quantity": "the potential energy at the step with the greatest force on the projectile, in eV", "methods_and_checks": ["Single points in VASP on structures from one r²SCAN trajectory for each member, counted from the slab at rest and the projectile far away. All the methods share those structures, and what an impact leaves is partly chance, so their agreement doesn't make a jump between members a trend. No such energy has been checked against a measurement."], "members": [{"member": "30°", "r²SCAN": 4.39, "r²SCAN+rVV10": 4.04, "PBEsol": 3.66, "RPBE": 5.34}, {"member": "45°", "r²SCAN": 3.39, "r²SCAN+rVV10": 3.05, "PBEsol": 2.75, "RPBE": 4.27}], "agreement": {"margin": 0.2, "all methods": {"on_each_member's_sign": {"agree": 2, "disagree": 0}, "on_each_pair's_order": {"agree": 1, "disagree": 0}}, "r²SCAN+rVV10 against r²SCAN": {"on_each_member's_sign": {"agree": 2, "disagree": 0}, "on_each_pair's_order": {"agree": 1, "disagree": 0}, "mean_difference": -0.345, "mean_absolute_difference_as_percent_of_the_mean_size": 8.9, "mean_absolute_difference_in_changes_between_members_as_percent_of_their_mean_size": 1.0}, "PBEsol against r²SCAN": {"on_each_member's_sign": {"agree": 2, "disagree": 0}, "on_each_pair's_order": {"agree": 1, "disagree": 0}, "mean_difference": -0.685, "mean_absolute_difference_as_percent_of_the_mean_size": 17.6, "mean_absolute_difference_in_changes_between_members_as_percent_of_their_mean_size": 9.0}, "RPBE against r²SCAN": {"on_each_member's_sign": {"agree": 2, "disagree": 0}, "on_each_pair's_order": {"agree": 1, "disagree": 0}, "mean_difference": 0.915, "mean_absolute_difference_as_percent_of_the_mean_size": 23.5, "mean_absolute_difference_in_changes_between_members_as_percent_of_their_mean_size": 7.0}}}]}